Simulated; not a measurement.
{"formula": "Sc4MgRu3", "space_group": "P4/mmm", "property": "orbital make-up of the electronic states", "method": {"name": "r²SCAN, with Löwdin's projections of the states", "program": "our DFT code", "known_error": "In our tests on 61 crystals, our DFT code and VASP agreed within 0.05 eV on a centre and 1 point on a share nine times in ten, but another choice of orbitals often changes a share by 10 to 60% of itself, and typically moves a centre by 0.1 eV, or by 0.3 for an early metal's d and 0.7 for a metal's p."}, "notes": ["Our DFT code projects the states on free atoms' orbitals, made orthogonal by Löwdin's method, and our own script averages over energy, so counts and shares are approximate.", "A shell's centre is the mean energy of the middle 80% of its filled states, over all its element's atoms, and its marks are the means around their 10% and 90% points. Its count includes its share of the bonds, so a formally empty shell has one too.", "Energies are from the Fermi level, and states are counted down to −12 eV, or −17 for Sc 3d. A shell may have gaps between its marks, so its centre is a mean and needn't be a level. Weight in a distant band can pull a mark far out, and the centre too.", "Densities of states are of both spins, and are converged to about 5%, except beside narrow peaks and in dips. Those at the Fermi level are averaged over about 0.1 eV, so beside a steep edge they take in its tail.", "The rest of the states lies in shells that aren't named, such as most elements' outer s, or in no orbital, as between the atoms. Most metals' empty p shells aren't projected on, so their neighbours' counts and shares take in part of that weight.", "The d shell of Sc is wide enough to take in part of the neighbours' states, so its weight in the filled states and at the Fermi level can be too high."], "structure": {"cell": {"a": 3.229, "c": 13.993}, "sites": [["Sc", "2g", 0, 0, 0.1669], ["Sc", "2g", 0, 0, 0.3878], ["Mg", "1c", 0.5, 0.5, 0], ["Ru", "1d", 0.5, 0.5, 0.5], ["Ru", "2h", 0.5, 0.5, 0.2683]], "relaxed_in": "r²SCAN", "starting_structure": "a guess, made by putting other elements into another crystal's structure, and relaxing or resizing it with learned potentials"}, "values": {"filled_shells": {"Sc 3d": {"electrons_per_atom": 1.8, "centre_eV": -1.78, "lower_mark_eV": -3.2, "upper_mark_eV": -0.4}, "Ru 4d": {"electrons_per_atom": 7.6, "centre_eV": -1.85, "lower_mark_eV": -3.1, "upper_mark_eV": -0.7}}, "states_at_the_fermi_level_per_eV_per_atom": 0.68, "mean_states_per_eV_per_atom_in_ranges_from_the_fermi_level": {"−1.5 to 0 eV": 1.09, "−0.3 to 0 eV": 0.58, "0 to 0.3 eV": 0.57, "0 to 1.5 eV": 0.46}, "shares_at_the_fermi_level_percent": {"Sc 3d": 44, "Ru 4d": 20, "the rest": 36}, "states_at_the_fermi_level_per_eV_per_atom_of_its_element": {"Sc 3d": 0.6, "Ru 4d": 0.37}}, "ground_state": {"method": "r²SCAN", "program": "our DFT code", "energy_above_hull_meV_per_atom": 0, "magnetic_order": "none"}, "notes_on_the_results": {"notes": ["Within 1.5 eV of the Fermi level the density of states, per eV and atom and averaged over about 0.1 eV, is highest (1.53) at −0.95 eV. Within 1.5 eV of the Fermi level it is lowest (0.28) at +0.85 eV."]}, "run_times": {"this_property": ["Our DFT code, r²SCAN single point with density of states (8 atoms, 363 k-points, 2,000-point k-mesh for the density of states): 13 s on 16 vCPUs (AMD EPYC)."]}}